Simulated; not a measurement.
{"series": "Au clusters on α-cristobalite SiO₂(101) with 4.9 F per nm²", "what_changes": "the number of atoms", "about": "These values are gathered from the members' own records, and the series may have further members that aren't given here. A pair of members is compared in the methods that have both. The methods disagree on it if two put it in opposite orders, each by more than any stated margin, and it's otherwise too close to tell if one is within that margin. Signs are counted likewise. A percentage is null where the mean size is within the margin. Agreement between methods doesn't show that they're right.", "quantities": [{"quantity": "heaped less flat, for the whole cluster (positive if flat is lower), in eV", "methods_and_checks": ["Slab DFT in our DFT code, on the lowest flat and heaped clusters that a search with learned potentials and DFT found. Each semilocal method relaxed those, and any hybrid's or VASP's values are single points. A positive binding is a gain. One that breaks or much stretches a bond of the slab counts as reacted, and is used only where no other was found, or where most clusters react. A cluster is heaped if an atom sits on top of others, or stands over 1.2 Å above one and clearly further from the slab, so an upright one counts. Any other is called flat, and can be tilted, puckered or even three-dimensional. Either may be a saddle. This method missed our own marks against measurements. In r²SCAN+rVV10, dimers' binding on metals had a median error of 47% (0.09 eV; always guessing the measured median gives 34%), too strong in 6 of 14, with the right sign in 10 of 11 changes over 0.1 eV. Lone atoms' binding, nearly all on metals, had a median error of 26% (0.53 eV; always guessing the measured median gives 15%), too strong in 21 of 26, with the right sign in 48 of 62 changes over 0.1 eV. Whether the flat cluster of six is the lower gave the observed wetting in 50 of 59 pairs, and wrongly said 'wets' in 9 and 'does not wet' in 0, while guessing that metals alone are wetted gets 50. No nitride, silica or passivated face was among these. The search can miss a form's lowest cluster, and the slab, its mesh or a sheet's cell can be too small. A search of twice the effort from another seed, on 25 random pairs whose surface mostly stays intact, ended over 0.1 eV lower for 8 of 129 structures and as much higher for 1 (by at most 1.2 eV, or 11% of that one's binding against free atoms). It found 6 forms that the first hadn't, and missed 3. With a denser mesh (and a metal one layer thicker) or a wider sheet, the binding per atom of 12 clusters of four against free atoms moved by at most 0.09 eV (2%). Heaped less flat moved by at most 0.11 eV (10% of its mean size), but for one case whose new search missed the lowest heap, by 2.0 eV."], "members": [{"member": "2 atoms", "r²SCAN+rVV10": -0.1, "PBEsol": -0.13, "rev-vdW-DF2": -0.08, "HSE06+D3(BJ)": -0.06}, {"member": "3 atoms", "note": "Its flat form's atoms differ in height by 1.0 Å, so that form isn't a level layer.", "r²SCAN+rVV10": -0.13, "PBEsol": -0.08, "rev-vdW-DF2": -0.06}, {"member": "4 atoms", "note": "Its flat form's atoms differ in height by 1.1 Å, so that form isn't a level layer.", "r²SCAN+rVV10": -0.09, "PBEsol": -0.06, "rev-vdW-DF2": -0.05, "HSE06+D3(BJ)": -0.02}, {"member": "5 atoms", "note": "Its flat form's atoms differ in height by 1.5 Å, so that form isn't a level layer.", "r²SCAN+rVV10": 0.02, "PBEsol": 0.0, "rev-vdW-DF2": 0.02}, {"member": "6 atoms", "note": "Its flat form's atoms differ in height by 1.3 Å, so that form isn't a level layer.", "r²SCAN+rVV10": 0.04, "rev-vdW-DF2": 0.04, "HSE06+D3(BJ)": 0.06}], "agreement": {"margin": 0.05, "all methods": {"on_each_member's_sign": {"agree": 2, "disagree": 0, "too_close_to_tell": 3}, "on_each_pair's_order": {"agree": 6, "disagree": 0, "too_close_to_tell": 4}}, "rev-vdW-DF2 against r²SCAN+rVV10": {"on_each_member's_sign": {"agree": 2, "disagree": 0, "too_close_to_tell": 3}, "on_each_pair's_order": {"agree": 6, "disagree": 0, "too_close_to_tell": 4}, "mean_difference": 0.026, "mean_absolute_difference_as_percent_of_the_mean_size": 34.2, "mean_absolute_difference_in_changes_between_members_as_percent_of_their_mean_size": 39.1}, "PBEsol against r²SCAN+rVV10": {"on_each_member's_sign": {"agree": 3, "disagree": 0, "too_close_to_tell": 1}, "on_each_pair's_order": {"agree": 3, "disagree": 0, "too_close_to_tell": 3}, "mean_difference": 0.0075, "mean_absolute_difference_as_percent_of_the_mean_size": 38.2, "mean_absolute_difference_in_changes_between_members_as_percent_of_their_mean_size": 63.0}, "HSE06+D3(BJ) against r²SCAN+rVV10": {"on_each_member's_sign": {"agree": 1, "disagree": 0, "too_close_to_tell": 2}, "on_each_pair's_order": {"agree": 2, "disagree": 0, "too_close_to_tell": 1}, "mean_difference": 0.0433, "mean_absolute_difference_as_percent_of_the_mean_size": 56.5, "mean_absolute_difference_in_changes_between_members_as_percent_of_their_mean_size": 35.7}}}, {"quantity": "binding of the last atom, against a lone adatom, in eV", "methods_and_checks": ["Slab DFT in our DFT code, on the lowest flat and heaped clusters that a search with learned potentials and DFT found. Each semilocal method relaxed those, and any hybrid's or VASP's values are single points. A positive binding is a gain. One that breaks or much stretches a bond of the slab counts as reacted, and is used only where no other was found, or where most clusters react. A cluster is heaped if an atom sits on top of others, or stands over 1.2 Å above one and clearly further from the slab, so an upright one counts. Any other is called flat, and can be tilted, puckered or even three-dimensional. Either may be a saddle. This method missed our own marks against measurements. In r²SCAN+rVV10, dimers' binding on metals had a median error of 47% (0.09 eV; always guessing the measured median gives 34%), too strong in 6 of 14, with the right sign in 10 of 11 changes over 0.1 eV. Lone atoms' binding, nearly all on metals, had a median error of 26% (0.53 eV; always guessing the measured median gives 15%), too strong in 21 of 26, with the right sign in 48 of 62 changes over 0.1 eV. Whether the flat cluster of six is the lower gave the observed wetting in 50 of 59 pairs, and wrongly said 'wets' in 9 and 'does not wet' in 0, while guessing that metals alone are wetted gets 50. No nitride, silica or passivated face was among these. The search can miss a form's lowest cluster, and the slab, its mesh or a sheet's cell can be too small. A search of twice the effort from another seed, on 25 random pairs whose surface mostly stays intact, ended over 0.1 eV lower for 8 of 129 structures and as much higher for 1 (by at most 1.2 eV, or 11% of that one's binding against free atoms). It found 6 forms that the first hadn't, and missed 3. With a denser mesh (and a metal one layer thicker) or a wider sheet, the binding per atom of 12 clusters of four against free atoms moved by at most 0.09 eV (2%). Heaped less flat moved by at most 0.11 eV (10% of its mean size), but for one case whose new search missed the lowest heap, by 2.0 eV."], "members": [{"member": "2 atoms", "r²SCAN+rVV10": 2.47, "PBEsol": 2.77, "rev-vdW-DF2": 2.42, "HSE06+D3(BJ)": 2.2}, {"member": "3 atoms", "note": "Its flat form's atoms differ in height by 1.0 Å, so that form isn't a level layer.", "r²SCAN+rVV10": 1.29, "PBEsol": 1.38, "rev-vdW-DF2": 1.2}, {"member": "4 atoms", "note": "Its flat form's atoms differ in height by 1.1 Å, so that form isn't a level layer.", "r²SCAN+rVV10": 2.52, "PBEsol": 2.83, "rev-vdW-DF2": 2.44}, {"member": "5 atoms", "note": "Its flat form's atoms differ in height by 1.5 Å, so that form isn't a level layer.", "r²SCAN+rVV10": 2.19, "PBEsol": 2.42, "rev-vdW-DF2": 2.09}, {"member": "6 atoms", "note": "Its flat form's atoms differ in height by 1.3 Å, so that form isn't a level layer.", "r²SCAN+rVV10": 3.18, "PBEsol": 3.4, "rev-vdW-DF2": 3.06}], "agreement": {"margin": 0.05, "all methods": {"on_each_member's_sign": {"agree": 5, "disagree": 0}, "on_each_pair's_order": {"agree": 9, "disagree": 0, "too_close_to_tell": 1}}, "PBEsol against r²SCAN+rVV10": {"on_each_member's_sign": {"agree": 5, "disagree": 0}, "on_each_pair's_order": {"agree": 9, "disagree": 0, "too_close_to_tell": 1}, "mean_difference": 0.23, "mean_absolute_difference_as_percent_of_the_mean_size": 9.9, "mean_absolute_difference_in_changes_between_members_as_percent_of_their_mean_size": 12.7}, "rev-vdW-DF2 against r²SCAN+rVV10": {"on_each_member's_sign": {"agree": 5, "disagree": 0}, "on_each_pair's_order": {"agree": 9, "disagree": 0, "too_close_to_tell": 1}, "mean_difference": -0.088, "mean_absolute_difference_as_percent_of_the_mean_size": 3.8, "mean_absolute_difference_in_changes_between_members_as_percent_of_their_mean_size": 3.9}}}, {"quantity": "energy per atom over the bulk metal, in eV", "methods_and_checks": ["Slab DFT in our DFT code, on the lowest flat and heaped clusters that a search with learned potentials and DFT found. Each semilocal method relaxed those, and any hybrid's or VASP's values are single points. A positive binding is a gain. One that breaks or much stretches a bond of the slab counts as reacted, and is used only where no other was found, or where most clusters react. A cluster is heaped if an atom sits on top of others, or stands over 1.2 Å above one and clearly further from the slab, so an upright one counts. Any other is called flat, and can be tilted, puckered or even three-dimensional. Either may be a saddle. This method missed our own marks against measurements. In r²SCAN+rVV10, dimers' binding on metals had a median error of 47% (0.09 eV; always guessing the measured median gives 34%), too strong in 6 of 14, with the right sign in 10 of 11 changes over 0.1 eV. Lone atoms' binding, nearly all on metals, had a median error of 26% (0.53 eV; always guessing the measured median gives 15%), too strong in 21 of 26, with the right sign in 48 of 62 changes over 0.1 eV. Whether the flat cluster of six is the lower gave the observed wetting in 50 of 59 pairs, and wrongly said 'wets' in 9 and 'does not wet' in 0, while guessing that metals alone are wetted gets 50. No nitride, silica or passivated face was among these. The search can miss a form's lowest cluster, and the slab, its mesh or a sheet's cell can be too small. A search of twice the effort from another seed, on 25 random pairs whose surface mostly stays intact, ended over 0.1 eV lower for 8 of 129 structures and as much higher for 1 (by at most 1.2 eV, or 11% of that one's binding against free atoms). It found 6 forms that the first hadn't, and missed 3. With a denser mesh (and a metal one layer thicker) or a wider sheet, the binding per atom of 12 clusters of four against free atoms moved by at most 0.09 eV (2%). Heaped less flat moved by at most 0.11 eV (10% of its mean size), but for one case whose new search missed the lowest heap, by 2.0 eV."], "members": [{"member": "2 atoms", "r²SCAN+rVV10": 2.23, "PBEsol": 2.24, "rev-vdW-DF2": 1.97}, {"member": "3 atoms", "note": "Its flat form's atoms differ in height by 1.0 Å, so that form isn't a level layer.", "r²SCAN+rVV10": 2.21, "PBEsol": 2.24, "rev-vdW-DF2": 1.97}, {"member": "4 atoms", "note": "Its flat form's atoms differ in height by 1.1 Å, so that form isn't a level layer.", "r²SCAN+rVV10": 1.9, "PBEsol": 1.88, "rev-vdW-DF2": 1.66}, {"member": "5 atoms", "note": "Its flat form's atoms differ in height by 1.5 Å, so that form isn't a level layer.", "r²SCAN+rVV10": 1.77, "PBEsol": 1.74, "rev-vdW-DF2": 1.55}, {"member": "6 atoms", "note": "Its flat form's atoms differ in height by 1.3 Å, so that form isn't a level layer.", "r²SCAN+rVV10": 1.53, "PBEsol": 1.49, "rev-vdW-DF2": 1.31}], "agreement": {"margin": 0.04, "all methods": {"on_each_member's_sign": {"agree": 5, "disagree": 0}, "on_each_pair's_order": {"agree": 9, "disagree": 0, "too_close_to_tell": 1}}, "PBEsol against r²SCAN+rVV10": {"on_each_member's_sign": {"agree": 5, "disagree": 0}, "on_each_pair's_order": {"agree": 9, "disagree": 0, "too_close_to_tell": 1}, "mean_difference": -0.01, "mean_absolute_difference_as_percent_of_the_mean_size": 1.3, "mean_absolute_difference_in_changes_between_members_as_percent_of_their_mean_size": 9.8}, "rev-vdW-DF2 against r²SCAN+rVV10": {"on_each_member's_sign": {"agree": 5, "disagree": 0}, "on_each_pair's_order": {"agree": 9, "disagree": 0, "too_close_to_tell": 1}, "mean_difference": -0.236, "mean_absolute_difference_as_percent_of_the_mean_size": 12.2, "mean_absolute_difference_in_changes_between_members_as_percent_of_their_mean_size": 5.4}}}]}